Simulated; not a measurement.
{"series": "Adsorption of the methylaluminium chlorides on α-cristobalite SiO₂(101) with 4.9 Si–CH₃ per nm², beyond DFT", "what_changes": "the number of Cl", "about": "These values are gathered from the members' own records, and the series may have further members that aren't given here. A pair of members is compared in the methods that have both. The methods disagree on it if two put it in opposite orders, each by more than any stated margin, and it's otherwise too close to tell if one is within that margin. Signs are counted likewise. A percentage is null where the mean size is within the margin. Agreement between methods doesn't show that they're right.", "quantities": [{"quantity": "adsorption energy, in eV", "methods_and_checks": ["Plane-wave PAW DFT, with one adsorbate in a periodic slab's cell. A learned potential proposed the poses, r²SCAN+rVV10 relaxed the best, and the other functionals took its lowest structure, which they relaxed again on metals and left as it was elsewhere, so another form may be lower in them. Each value is for the lowest structure found in which the adsorbate stays whole, counted from the clean slab and the free adsorbate, and is negative for binding. A member that reacted in every start, or in effect in its lowest structure, is missing. Reactions weren't searched for and no barrier was calculated, so a member with no remark on a lower product may be only metastable too. Members can also differ in their cell, as each one's coverage shows, and unlike surfaces in their slab's thickness and in how fully they're ended. The methods beyond DFT are single points on r²SCAN+rVV10's structures. The RPA takes the whole slab and PBEsol's orbitals, and rSE adds renormalised single excitations. A CCSD(T)-corrected value is RPA+rSE's on the slab, or failing that r²SCAN+rVV10's, plus CCSD(T)'s difference from it on a capped cluster."], "members": [{"member": "AlMe3", "note": "0.6 per nm²; no bond to the surface; counted from the monomer, though its vapour can be largely dimers; in r²SCAN+rVV10 its class is unchecked against measurements; in CCSD(T) its class is unchecked against measurements", "CCSD(T)-corrected": -0.37, "RPA+rSE": -0.38, "RPA": -0.26, "r²SCAN+rVV10": -0.42, "rev-vdW-DF2": -0.36, "RPBE-D3": -0.41, "HSE06-D3": -0.48, "ωB97M-V": -0.45}, {"member": "AlMe2Cl", "note": "0.6 per nm²; Al bonded to the surface's O at 2.08 Å; counted from the monomer, though its vapour can be largely dimers; in r²SCAN+rVV10 its class is unchecked against measurements; in CCSD(T) its class is unchecked against measurements", "CCSD(T)-corrected": -0.38, "RPA+rSE": -0.45, "RPA": -0.2, "r²SCAN+rVV10": -0.45, "rev-vdW-DF2": -0.27, "RPBE-D3": -0.26, "HSE06-D3": -0.47, "ωB97M-V": -0.53}, {"member": "AlCl3", "note": "0.6 per nm²; Al bonded to the surface's O at 1.93 Å; counted from the monomer, though its vapour can be largely dimers; in r²SCAN+rVV10 its class is unchecked against measurements; in CCSD(T) its class is unchecked against measurements", "CCSD(T)-corrected": -0.77, "RPA+rSE": -0.81, "RPA": -0.58, "r²SCAN+rVV10": -0.82, "rev-vdW-DF2": -0.63, "RPBE-D3": -0.6, "HSE06-D3": -0.9, "ωB97M-V": -0.91}], "agreement": {"margin": 0.05, "all methods": {"on_each_member's_sign": {"agree": 3, "disagree": 0}, "on_each_pair's_order": {"agree": 2, "disagree": 1}}, "RPA+rSE against CCSD(T)-corrected": {"on_each_member's_sign": {"agree": 3, "disagree": 0}, "on_each_pair's_order": {"agree": 2, "disagree": 0, "too_close_to_tell": 1}, "mean_difference": -0.04, "mean_absolute_difference_as_percent_of_the_mean_size": 7.9, "mean_absolute_difference_in_changes_between_members_as_percent_of_their_mean_size": 15.0}, "RPA against CCSD(T)-corrected": {"on_each_member's_sign": {"agree": 3, "disagree": 0}, "on_each_pair's_order": {"agree": 2, "disagree": 0, "too_close_to_tell": 1}, "mean_difference": 0.16, "mean_absolute_difference_as_percent_of_the_mean_size": 31.6, "mean_absolute_difference_in_changes_between_members_as_percent_of_their_mean_size": 20.0}, "r²SCAN+rVV10 against CCSD(T)-corrected": {"on_each_member's_sign": {"agree": 3, "disagree": 0}, "on_each_pair's_order": {"agree": 2, "disagree": 0, "too_close_to_tell": 1}, "mean_difference": -0.0567, "mean_absolute_difference_as_percent_of_the_mean_size": 11.2, "mean_absolute_difference_in_changes_between_members_as_percent_of_their_mean_size": 5.0}, "rev-vdW-DF2 against CCSD(T)-corrected": {"on_each_member's_sign": {"agree": 3, "disagree": 0}, "on_each_pair's_order": {"agree": 2, "disagree": 0, "too_close_to_tell": 1}, "mean_difference": 0.0867, "mean_absolute_difference_as_percent_of_the_mean_size": 17.1, "mean_absolute_difference_in_changes_between_members_as_percent_of_their_mean_size": 32.5}, "RPBE-D3 against CCSD(T)-corrected": {"on_each_member's_sign": {"agree": 3, "disagree": 0}, "on_each_pair's_order": {"agree": 2, "disagree": 0, "too_close_to_tell": 1}, "mean_difference": 0.0833, "mean_absolute_difference_as_percent_of_the_mean_size": 21.7, "mean_absolute_difference_in_changes_between_members_as_percent_of_their_mean_size": 52.5}, "HSE06-D3 against CCSD(T)-corrected": {"on_each_member's_sign": {"agree": 3, "disagree": 0}, "on_each_pair's_order": {"agree": 2, "disagree": 0, "too_close_to_tell": 1}, "mean_difference": -0.11, "mean_absolute_difference_as_percent_of_the_mean_size": 21.7, "mean_absolute_difference_in_changes_between_members_as_percent_of_their_mean_size": 10.0}, "ωB97M-V against CCSD(T)-corrected": {"on_each_member's_sign": {"agree": 3, "disagree": 0}, "on_each_pair's_order": {"agree": 2, "disagree": 0, "too_close_to_tell": 1}, "mean_difference": -0.123, "mean_absolute_difference_as_percent_of_the_mean_size": 24.3, "mean_absolute_difference_in_changes_between_members_as_percent_of_their_mean_size": 17.5}}}]}